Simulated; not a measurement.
{"formula": "La3YV4O16", "space_group": "C222", "property": "effective masses", "method": {"name": "r²SCAN without spin–orbit coupling or phonons, as the bare bands' conductivity masses, averaged over each edge's carriers at 300 K", "program": "The DFT code and BoltzTraP2 26.3.1", "known_error": "We have no test on bands as narrow as its holes', whose masses depend strongly on the functional, and whose real carriers often hop as small polarons, while in our tests the electrons' masses of 12 semiconductors were 8% off HSE06's."}, "notes": ["A carrier's mass is the harmonic mean over directions.", "The distance to the next band is the least at one k-point, among the states within 0.1 eV of the edge.", "The calculated cell is nearly 2 copies of a smaller one. That folds the bands, so the next band can be the same one, brought from another wavevector.", "The remaining notes are on the crystal's structure and ground state.", "In our tests on thirteen oxides of pentavalent V, the gap in r²SCAN was from 13% narrower than the measured one to 30% wider, and more often wider."], "structure": {"cell": {"a": 6.484, "b": 10.388, "c": 10.491}, "sites": [["La", "2a", 0, 0, 0], ["La", "4k", 0.25, 0.25, 0.2551], ["Y", "2c", 0.5, 0, 0.5], ["V", "2b", 0, 0.5, 0], ["V", "2d", 0, 0, 0.5], ["V", "4k", 0.25, 0.25, 0.7393], ["O", "8l", 0.085, 0.1609, 0.8305], ["O", "8l", 0.0845, 0.3429, 0.6507], ["O", "8l", 0.1677, 0.4101, 0.0885], ["O", "8l", 0.1732, 0.0874, 0.4128]], "relaxed_in": "r²SCAN", "starting_structure": "a guess, made by putting other elements into another crystal's structure, and relaxing or resizing it with learned potentials"}, "values": {"electron_mass_mₑ": 1.3, "electron_masses_by_direction_mₑ": {"along a": 1.1, "along b": 1.4, "along c": 1.4}, "electron_density_of_states_mass_mₑ": 1.3, "effective_density_of_conduction_states_at_300_K_per_cm3": 3.6e+19, "distance_to_the_next_conduction_band_eV": 0.29, "hole_mass_mₑ": 3.4, "hole_masses_by_direction_mₑ": {"along b": 2.8, "along c": 3.2, "along a": 4.7}, "hole_density_of_states_mass_mₑ": 9.5, "effective_density_of_valence_states_at_300_K_per_cm3": 7.4e+20, "distance_to_the_next_valence_band_eV": 0.0}, "ground_state": {"method": "r²SCAN", "program": "dft", "energy_above_hull_meV_per_atom": 8, "magnetic_order": "none"}, "run_times": {"this_property": ["r²SCAN single point with band energies, 6 runs (24 atoms, 32 k-points): from 7 s (bands at 22 k-points) to 1.8 min (bands at 258 k-points) on 16 vCPUs, summing to 5.9 min.", "BoltzTraP2, band interpolation and Boltzmann transport (24 atoms, 10 bands, 476 irreducible k-points): 13 s on 4 vCPUs (AMD EPYC).", "Together these used 96 vCPU-minutes."]}}